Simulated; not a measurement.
{"material": "P4₂/mnm TaO₂(100) on Aea2 Si₂CN₄(100)", "family": "metals on semiconductors and insulators", "design": {"substrate": "Si2CN4", "film": "TaO2", "fit": 1}, "method": "One abrupt interface between two stoichiometric slabs in vacuum, at 0 K, with the film strained to the substrate. Each crystal was relaxed beforehand in r²SCAN+rVV10 in VASP. The learned potential PET-MAD ranked its faces and endings, and with D3 chose the arrangement, and but for a ferromagnet set the film's thinning and inner displacements and each slab's far face, which DFT holds as they are. r²SCAN+rVV10 in our DFT code (PAW, 480 eV, dipole correction) relaxed up to 6 Å on each side of the interface, and the same atoms of each slab alone, for up to three pairs of endings. The values are those of the pair with the highest work of separation less what its two cuts cost in the potential. Band edges are those of the unstrained bulk crystals in HSE06, plus any spin–orbit shift from r²SCAN in VASP, lined up by the atoms' potentials in each slab's middle, and followed to the interface along any field there.", "check_against_measurements": {"summary": "The barriers were compared with published measurements on 249 pairs, whatever face was measured and with a pair's two barriers related by its measured gap, and were 0.45 eV off for electrons and 0.53 for holes (root mean square), with the largest misses on wide gaps. Their differences between two substrates under one metal beat predicting none, though for electrons only narrowly without the gaps of over 5 eV, but those between two metals on one substrate didn't: they were 0.44 eV off against 0.38, though 70% of those measured at 0.2 eV or more had the right sign. The works were compared with those of 62 pairs, mostly from liquid drops on ceramics or glass and then raised by 28% (the median by which the solid metals' calculated surface energies exceed their liquids' measured surface tensions), and were 0.76 J/m² too high on average, most of all on nitrides, SiC and diamond, and their differences were worse than predicting none (1.04 against 0.54 J/m²). The dipole is unchecked. Where two metals' barriers were calculated to differ by 0.65 eV or more, the measured difference was typically a third of that, so a ranking of metals is the calculation's, and may not hold in real contacts. The 25 electron barriers that were calculated at 0.6 eV or less, with 1.5 eV or more for holes, were 0.5 eV too low on average. About a fifth of the library was added after this comparison: most of its magnets, ordered alloys and semimetals, every crystal of over 24 atoms, and those with Pr, Nd or a noble gas. Eleven electron barriers with those metals, seven of them Cr's, were then 0.77 eV off, or 0.43 without Cr on BN, which was 2.2 eV too low. Three more were stopped unfinished.", "properties": {"electron barrier": {"bar": "missed, with an error in a change of substrate of 0.63 eV, against a bar of 0.40 and 1.31 for predicting no change", "least_change_taken_as_resolved": "0.65 eV"}, "hole barrier": {"bar": "missed, with an error in a change of substrate of 0.80 eV, against a bar of 0.40 and 1.71 for predicting no change", "least_change_taken_as_resolved": "0.8 eV"}}, "failed": {"a barrier's change between two metals on one substrate": "an error of 0.44 eV, against a bar of 0.40 and 0.38 for predicting no change", "work of separation": "an error in a change of 1.04 J/m², against a bar of 0.45 and 0.54 for predicting no change"}}, "warnings": ["Nothing tests whether the two crystals would react, or whether this interface could be grown. Other faces, endings or oxygen contents can give very different values."], "caution": "Some of these results are doubtful; see the notes after them.", "substrate": {"formula": "Si2CN4", "space_group": "Aea2", "lattice_lengths_A": [5.447, 13.937, 4.835], "face": "(100)", "cells_in_the_ending": 1, "outer_planes_before_relaxing": "SiN, CN₂ at 0.7 Å, SiN at 1.3 Å, SiN at 2.8 Å", "hse06_gap_eV": 5.77, "spin_orbit_coupling_included": false, "bare_ionisation_energy_eV": 7.69, "bare_electron_affinity_eV": 1.92}, "film": {"formula": "TaO2", "space_group": "P4_2/mnm", "lattice_lengths_A": [4.948, 4.948, 2.853], "face": "(100)", "cells_in_the_ending": 1, "outer_planes_before_relaxing": "O, Ta at 1.1 Å, O at 2.1 Å, O at 2.5 Å", "bare_work_function_eV": 4.65}, "fit": "5 cells of TaO₂(100) on 2 of Si₂CN₄(100), with [01-2] along [011], in 67.4 Å² and 173 atoms; the film is strained by −2.2% and −2.4% in the plane and +2.8% along its normal", "values": {"electron_barrier_eV": 3.22, "hole_barrier_eV": 2.55, "work_of_separation_J_per_m2": 1.46, "shortest_distance_across_A": 1.67, "interface_dipole_eV": -0.49}, "standard_errors": {}, "definitions": {"electron_barrier_eV": "The substrate's conduction edge less the Fermi level.", "hole_barrier_eV": "The Fermi level less the substrate's valence edge.", "work_of_separation_J_per_m2": "The energy to part the interface into two relaxed slabs, with the film still strained.", "shortest_distance_across_A": "The shortest distance between an atom of the substrate and one of the film.", "interface_dipole_eV": "How far joining raises the film's levels against the substrate's, from where a common vacuum level puts them."}, "search": ["the learned potential PET-MAD, with D3's dispersion, relaxed 32 placings, and has a work of separation of 1.45 J/m² for this one", "Si₂CN₄ ends, before relaxing and in one cell of its face, in SiN, CN₂ at 0.7 Å, SiN at 1.3 Å, SiN at 2.8 Å", "TaO₂ ends, before relaxing and in one cell of its face, in O, Ta at 1.1 Å, O at 2.1 Å, O at 2.5 Å"], "other_endings": [], "bonding": "shortest distance across 1.67 Å (O–Si, the film's atom first); contacts within 1.17 times their covalent radii and 0.7 Å of both atoms' shortest: O–Si 1.5 per nm² at 1.67 Å, Ta–N 4.5 per nm² at 1.95–2.32 Å, Ta–Si 1.5 per nm² at 2.87 Å", "structure": {"cell_A": [[-2.418, 6.968, 0.0], [-9.67, 0.0, 0.0], [0.0, 0.0, 44.8]], "symbols": "N Si N C N Si N N Si N C N Si N N Si N C N Si N N Si N C N Si N N Si N C N Si N N Si N C N Si N N Si N C N Si N N Si N C N Si N N Si N C N Si N N Si N C N Si N N Si N C N Si N N Si N C N Si N N Si N C N Si N N Si N C N Si N O Ta O O Ta O O Ta O O Ta O O Ta O O Ta O O Ta O O Ta O O Ta O O Ta O O Ta O O Ta O O Ta O O Ta O O Ta O O Ta O O Ta O O Ta O O Ta O O Ta O O Ta O O Ta O O Ta O O Ta O O Ta O", "substrate_atoms": 98, "positions_from_the_learned_potential_A": [[-10.4, 2.68, 6.86], [-2.22, 2.33, 7.35], [-2.95, 0.84, 7.28], [-5.12, 6.6, 7.31], [-9.82, 5.42, 7.35], [-9.69, 3.79, 7.87], [-3.17, 3.5, 8.15], [-10.41, 3.74, 9.49], [-2.42, 4.1, 9.61], [-2.69, 5.76, 9.79], [-2.63, 6.93, 10.09], [-9.9, 1.13, 10.38], [-9.67, 2.79, 10.72], [-3.16, 3.19, 10.88], [-10.41, 3.17, 12.23], [-2.41, 2.82, 12.38], [-2.69, 1.2, 12.77], [-2.66, 0.0, 12.91], [-9.94, 5.77, 13.05], [-9.66, 4.15, 13.43], [-3.15, 3.8, 13.59], [-10.41, 3.8, 14.95], [-2.41, 4.15, 15.11], [-2.69, 5.77, 15.49], [-0.24, 0.0, 15.63], [-9.94, 1.2, 15.77], [-9.66, 2.82, 16.16], [-3.15, 3.17, 16.31], [-10.41, 3.17, 17.68], [-2.41, 2.82, 17.83], [-2.69, 1.2, 18.21], [-2.66, 0.0, 18.36], [-9.94, 5.77, 18.5], [-9.66, 4.15, 18.88], [-3.15, 3.8, 19.04], [-10.4, 3.78, 20.42], [-2.41, 4.1, 20.56], [-2.73, 5.67, 21.1], [-2.7, 6.88, 21.04], [-10.0, 1.11, 21.0], [-9.7, 2.68, 21.55], [-3.13, 3.04, 21.72], [-10.43, 2.86, 23.12], [-2.45, 2.7, 23.26], [-2.79, 0.97, 23.52], [-5.18, 6.84, 23.94], [-9.34, 5.26, 23.67], [-9.59, 3.71, 24.41], [-3.2, 3.78, 24.39], [-5.57, 2.68, 6.86], [-7.06, 2.33, 7.35], [-7.78, 0.84, 7.28], [-9.96, 6.6, 7.31], [-4.99, 5.42, 7.35], [-4.86, 3.79, 7.87], [-8.01, 3.5, 8.15], [-5.57, 3.74, 9.49], [-7.25, 4.1, 9.61], [-7.52, 5.76, 9.79], [-7.47, 6.93, 10.09], [-5.06, 1.13, 10.38], [-4.83, 2.79, 10.72], [-8.0, 3.19, 10.88], [-5.57, 3.17, 12.23], [-7.25, 2.82, 12.38], [-7.53, 1.2, 12.77], [-7.5, 0.0, 12.91], [-5.11, 5.77, 13.05], [-4.83, 4.15, 13.43], [-7.99, 3.8, 13.59], [-5.57, 3.8, 14.95], [-7.25, 4.15, 15.11], [-7.53, 5.77, 15.49], [-5.08, 0.0, 15.63], [-5.11, 1.2, 15.77], [-4.83, 2.82, 16.16], [-7.99, 3.17, 16.31], [-5.57, 3.17, 17.68], [-7.25, 2.82, 17.83], [-7.53, 1.2, 18.21], [-7.5, 0.0, 18.36], [-5.11, 5.77, 18.5], [-4.83, 4.15, 18.88], [-7.99, 3.8, 19.04], [-5.57, 3.74, 20.38], [-7.25, 4.05, 20.57], [-7.48, 5.65, 21.08], [-7.43, 6.85, 21.01], [-5.01, 1.09, 20.98], [-4.79, 2.68, 21.47], [-8.01, 2.97, 21.7], [-5.59, 2.96, 23.0], [-7.2, 2.31, 23.06], [-7.23, 0.6, 23.02], [-9.5, 6.42, 23.38], [-5.18, 5.7, 24.46], [-4.87, 3.95, 24.18], [-7.97, 2.86, 24.51], [-6.73, 0.76, 37.94], [-8.16, 6.65, 36.67], [-5.19, 3.43, 35.99], [-5.11, 0.76, 35.25], [-5.71, 2.51, 34.24], [-3.92, 2.84, 33.28], [-6.35, 1.42, 32.75], [-8.12, 6.7, 31.72], [-5.09, 3.62, 30.74], [-5.1, 0.82, 30.16], [-5.68, 2.58, 29.17], [-3.9, 2.89, 28.15], [-6.31, 1.65, 27.49], [-8.23, 6.72, 27.07], [-5.38, 3.52, 25.7], [-9.15, 2.15, 37.94], [-8.16, 1.08, 36.67], [-7.61, 4.82, 35.99], [-7.52, 2.16, 35.25], [-8.13, 3.9, 34.24], [-6.33, 4.23, 33.28], [-8.77, 2.81, 32.75], [-8.12, 1.13, 31.72], [-7.48, 5.0, 30.73], [-7.47, 2.16, 30.17], [-8.01, 3.82, 29.23], [-6.31, 4.34, 28.18], [-8.66, 2.92, 27.54], [-7.93, 1.79, 26.12], [-7.43, 5.53, 25.91], [-1.9, 3.55, 37.94], [-0.91, 2.47, 36.67], [-10.02, 6.21, 35.99], [-9.94, 3.55, 35.25], [-10.55, 5.3, 34.24], [-8.75, 5.63, 33.28], [-1.52, 4.2, 32.75], [-10.54, 2.52, 31.72], [-9.94, 6.34, 30.81], [-9.82, 3.61, 30.15], [-10.68, 5.36, 29.22], [-8.79, 5.55, 28.42], [-1.52, 4.24, 27.64], [-1.03, 2.5, 26.77], [-7.15, 0.09, 25.78], [-4.31, 4.94, 37.94], [-3.33, 3.86, 36.67], [-0.35, 0.64, 35.99], [-2.69, 4.95, 35.25], [-3.3, 6.69, 34.24], [-8.75, 0.05, 33.28], [-3.93, 5.6, 32.75], [-3.29, 3.92, 31.72], [-9.92, 0.79, 30.79], [-2.75, 4.99, 30.18], [-3.19, 6.7, 29.16], [-8.66, 0.08, 28.32], [-3.84, 5.75, 27.48], [-3.3, 3.9, 26.51], [-9.64, 1.09, 25.91], [-6.73, 6.33, 37.94], [-5.74, 5.26, 36.67], [-2.77, 2.03, 35.99], [-5.11, 6.34, 35.25], [-3.3, 1.11, 34.24], [-1.5, 1.44, 33.28], [-3.93, 0.02, 32.75], [-5.71, 5.31, 31.72], [-2.68, 2.21, 30.77], [-5.09, 6.48, 30.13], [-3.35, 1.21, 29.2], [-1.48, 1.53, 28.46], [-3.91, 0.08, 27.59], [-5.6, 5.32, 26.66], [-2.63, 1.93, 26.09]], "relaxed_positions_A": [[-10.4, 2.68, 6.86], [-2.22, 2.33, 7.35], [-2.95, 0.84, 7.28], [-5.12, 6.6, 7.31], [-9.82, 5.42, 7.35], [-9.69, 3.79, 7.87], [-3.17, 3.5, 8.15], [-10.41, 3.74, 9.49], [-2.42, 4.1, 9.61], [-2.69, 5.76, 9.79], [-2.63, 6.93, 10.09], [-9.9, 1.13, 10.38], [-9.67, 2.79, 10.72], [-3.16, 3.19, 10.88], [-10.41, 3.17, 12.23], [-2.41, 2.82, 12.38], [-2.69, 1.2, 12.77], [-2.66, 0.0, 12.91], [-9.94, 5.77, 13.05], [-9.66, 4.15, 13.43], [-3.15, 3.8, 13.59], [-10.41, 3.8, 14.95], [-2.41, 4.15, 15.11], [-2.69, 5.77, 15.49], [-0.24, 0.0, 15.63], [-9.94, 1.2, 15.77], [-9.66, 2.82, 16.16], [-3.15, 3.17, 16.31], [-10.41, 3.17, 17.68], [-2.41, 2.82, 17.83], [-2.69, 1.2, 18.21], [-2.66, 0.0, 18.36], [-9.94, 5.77, 18.5], [-9.66, 4.15, 18.88], [-3.15, 3.8, 19.04], [-10.4, 3.79, 20.41], [-2.41, 4.11, 20.56], [-2.75, 5.69, 21.06], [-2.71, 6.89, 21.02], [-10.0, 1.13, 20.98], [-9.7, 2.7, 21.56], [-3.13, 3.05, 21.71], [-10.44, 2.88, 23.12], [-2.46, 2.73, 23.27], [-2.85, 1.01, 23.53], [-5.22, 6.85, 23.93], [-9.31, 5.27, 23.69], [-9.57, 3.71, 24.41], [-3.19, 3.82, 24.38], [-5.57, 2.68, 6.86], [-7.06, 2.33, 7.35], [-7.78, 0.84, 7.28], [-9.96, 6.6, 7.31], [-4.99, 5.42, 7.35], [-4.86, 3.79, 7.87], [-8.01, 3.5, 8.15], [-5.57, 3.74, 9.49], [-7.25, 4.1, 9.61], [-7.52, 5.76, 9.79], [-7.47, 6.93, 10.09], [-5.06, 1.13, 10.38], [-4.83, 2.79, 10.72], [-8.0, 3.19, 10.88], [-5.57, 3.17, 12.23], [-7.25, 2.82, 12.38], [-7.53, 1.2, 12.77], [-7.5, 0.0, 12.91], [-5.11, 5.77, 13.05], [-4.83, 4.15, 13.43], [-7.99, 3.8, 13.59], [-5.57, 3.8, 14.95], [-7.25, 4.15, 15.11], [-7.53, 5.77, 15.49], [-5.08, 0.0, 15.63], [-5.11, 1.2, 15.77], [-4.83, 2.82, 16.16], [-7.99, 3.17, 16.31], [-5.57, 3.17, 17.68], [-7.25, 2.82, 17.83], [-7.53, 1.2, 18.21], [-7.5, 0.0, 18.36], [-5.11, 5.77, 18.5], [-4.83, 4.15, 18.88], [-7.99, 3.8, 19.04], [-5.57, 3.75, 20.38], [-7.26, 4.06, 20.58], [-7.51, 5.67, 21.05], [-7.44, 6.87, 20.99], [-5.0, 1.1, 20.94], [-4.78, 2.69, 21.48], [-8.01, 2.98, 21.71], [-5.58, 2.96, 23.01], [-7.19, 2.3, 23.07], [-7.2, 0.6, 22.97], [-9.48, 6.41, 23.36], [-5.22, 5.71, 24.43], [-4.87, 3.97, 24.19], [-7.97, 2.84, 24.51], [-6.73, 0.77, 37.97], [-8.16, 6.67, 36.7], [-5.19, 3.44, 36.02], [-5.1, 0.78, 35.28], [-5.71, 2.52, 34.27], [-3.91, 2.85, 33.31], [-6.35, 1.43, 32.78], [-8.12, 6.72, 31.75], [-5.12, 3.63, 30.78], [-5.11, 0.83, 30.17], [-5.68, 2.58, 29.2], [-3.91, 2.91, 28.21], [-6.32, 1.61, 27.55], [-8.25, 6.68, 27.05], [-5.39, 3.49, 25.71], [-9.15, 2.17, 37.97], [-8.16, 1.09, 36.7], [-7.61, 4.84, 36.02], [-7.52, 2.17, 35.28], [-8.13, 3.92, 34.27], [-6.33, 4.25, 33.31], [-8.77, 2.82, 32.78], [-8.12, 1.14, 31.75], [-7.48, 5.01, 30.73], [-7.47, 2.17, 30.2], [-8.04, 3.82, 29.25], [-6.32, 4.31, 28.2], [-8.69, 2.9, 27.59], [-7.93, 1.79, 26.15], [-7.45, 5.48, 25.91], [-1.9, 3.56, 37.97], [-0.91, 2.48, 36.7], [-10.02, 6.23, 36.02], [-9.94, 3.57, 35.28], [-10.55, 5.31, 34.27], [-8.75, 5.64, 33.31], [-1.51, 4.22, 32.78], [-10.54, 2.54, 31.75], [-9.93, 6.34, 30.82], [-9.82, 3.58, 30.19], [-10.68, 5.34, 29.28], [-8.83, 5.54, 28.39], [-1.54, 4.21, 27.68], [-1.07, 2.51, 26.74], [-7.14, 0.11, 25.75], [-4.31, 4.96, 37.97], [-3.32, 3.88, 36.7], [-0.35, 0.65, 36.02], [-2.69, 4.96, 35.28], [-3.29, 6.7, 34.27], [-8.75, 0.07, 33.31], [-3.93, 5.61, 32.78], [-3.29, 3.93, 31.75], [-9.92, 0.81, 30.81], [-2.83, 5.0, 30.16], [-3.2, 6.72, 29.19], [-8.69, 0.02, 28.29], [-3.87, 5.74, 27.53], [-3.31, 3.93, 26.55], [-9.65, 1.11, 25.93], [-6.73, 6.35, 37.97], [-5.74, 5.27, 36.7], [-2.77, 2.05, 36.02], [-5.1, 6.35, 35.28], [-3.29, 1.13, 34.27], [-1.5, 1.46, 33.31], [-3.93, 0.04, 32.78], [-5.7, 5.32, 31.75], [-2.69, 2.23, 30.78], [-5.1, 6.49, 30.16], [-3.35, 1.21, 29.22], [-1.49, 1.51, 28.46], [-3.96, 0.08, 27.63], [-5.6, 5.3, 26.68], [-2.68, 1.93, 26.11]], "largest_force_eV_per_A": 0.07}, "notes_on_the_results": {"known_limit": "Against measurements of liquid metals on crystals with a gap, this method's works of separation did worse than predicting no change. They are those of ideal, clean faces, and can be many times the measured ones, above all on diamond, SiC and nitrides. A slab of a rutile whose metal atoms tend to pair can relax into the paired form, as MoO₂'s did throughout in one case, and the output doesn't test for that. Our DFT code often warns that a k-mesh, which is shifted off Γ, lacks the crystal's symmetry. For 107 bulk crystals with that warning, the HSE06 gaps were within 0.1 eV of VASP's. Its effect on the slabs is untested."}, "run_times": ["structure search with the learned potential PET-MAD and D3 (173 atoms): 426 s on 16 vCPUs (AMD EPYC).", "r²SCAN+rVV10 potentials and edges of a bulk crystal in our DFT code (14 atoms): 5 s on 16 vCPUs (AMD EPYC).", "HSE06 band edges of a bulk crystal in our DFT code (14 atoms): 16 s on 16 vCPUs (AMD EPYC).", "r²SCAN+rVV10 relaxation of a slab in our DFT code, 3 runs (75 to 173 atoms): 41 to 333 s each on 16 vCPUs (AMD EPYC).", "r²SCAN+rVV10 single point of a slab in our DFT code, 3 runs (75 to 173 atoms): 100 to 423 s each on 16 vCPUs (AMD EPYC)."]}